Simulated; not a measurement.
{"property": "local vibrational modes of a defect", "host": "4H-SiC", "formula": "SiC", "defect": "P on a site of Si paired with a vacancy of C", "symbol": "P_Si–v_C", "charge": "+2", "space_group_of_the_host": "P6_3mc", "series": ["Local modes of P on a site of Si paired with another defect, in 4H-SiC", "Local modes of P_Si–v_C in 4H-SiC, by charge", "Local modes of P_Si–v_C(+2) across hosts"], "method": "Every value is calculated by DFT, and not measured, in the plane-wave PAW program VASP 6.6.1, and is in the meta-GGA r²SCAN unless it's under another method's name. The cell has 96 sites, on the lattice of r²SCAN in our DFT code, with one mean-value k-point, a cutoff of 500 eV and the PAW files C_GW_new, P_GW and Si. Its charge has a uniform background, and its forces no correction for that. Each run began with a rough one in PBEsol, from neutral atoms, whose mismatch in charge can set off a BRMIX warning there. The form and spin that it starts from were the lowest at this charge in HSE06, in a search of many sites, shapes and spins in our DFT code, on an earlier build, in which this charge is stable for some Fermi levels. That leaves out states whose carrier spreads into the host's bands. Such a search misses a lower form in about 4% of cases. r²SCAN relaxed that start, and moved the light atom (P#1) by ±0.02 Å along three axes. The other force constants began as the perfect supercell's in r²SCAN, with guessed springs for new bonds. Those that a local mode needs were then calculated, by further moves along it, until at least 95% of it lay along calculated moves. That analysis is by our own code. To compare methods, the screened hybrid HSE06 and the GGAs PBEsol and RPBE were each set to relax the defect in that cell, and to move it there along the highest of those modes, up to three (only the highest of a degenerate set), allowing for a small change in their shape. All keep that one lattice. Each method's own would change its values. There is no dispersion term, spin–orbit coupling, temperature or zero-point expansion of the lattice.", "lab_check": "For modes of heavier atoms, r²SCAN passed a check against 45 measured lines in semiconductors, with none in an oxide. It found no mode for one. Its harmonic values of the rest were 2.0% off on average and 9% at worst, and its changes between defects in one host were 8% off, with the right sign in 269 of the 270 that were over 3%. HSE06 was about 2% off, and PBEsol and RPBE 3 to 4% too low. Over both H and heavier atoms, 45 isotope shifts were 4.6% off. Most of the measured lines were read in abstracts, reviews and tables, and no mode in a gap of the host's bands was among them.", "known_error": "In 95 defects in oxides, nitrides and other crystals with wide gaps, a cell of about twice this size changed local modes by 0.5% on average and 2.6% at most, but for one that relaxed otherwise. A 2×2×2 k-mesh changed those of about 120 defects by 0.2% on average and 3% at most. Harder PAW files at 950 eV changed 115 defects' modes by 0.5% on average and 7% at most. Moving every atom changed three defects' by at most 0.2%. A mode near a band's edge can count as local in one cell and not in another, and one can be missed if it's weakly localised, above all in a gap, or if it lies mostly on a displaced neighbour. Under 1,000 cm⁻¹ HSE06's values, which come from its forces, are now and then rough. ", "definitions": "A local mode here lies outside the perfect crystal's phonon bands (over 1% above their top, or in a gap and 2.5% clear of them), and has at least 30% of its kinetic energy on the light atoms and their neighbours. The defect's other atoms may have modes of their own, which are given apart, and only where they were calculated and lie over 2% above the bands. The point group is that of the atoms within about 3 Å of the defect, to 0.05 Å. Modes that it makes degenerate are given as one, at their mean, since the cell's shape and its k-points can split them, and can lower the point group too. Wavenumbers are harmonic unless they're called anharmonic, and are for each element's commonest isotope. Whether a mode shows in infrared absorption or Raman scattering isn't calculated. A light atom's force constants and own wavenumbers are with every other atom held, along its three principal axes, and aren't lines of a spectrum. Its quartiles are those of the wavenumbers among which its kinetic energy along that axis is shared once all atoms move. Inside the host's bands these are rough, since they rest mostly on the perfect crystal's force constants, and are no sharp lines. A small v is a vacancy.", "structure_in_r²SCAN": {"shape": "One P lies on a 4-fold site of Si, with 3 C at 1.82 Å. A 4-fold site of C is empty, 1.98 Å from the P.", "point_group": "C3v", "atoms_Å": {"P#1": "0.000 0.000 0.000", "C#2": "0.000 1.730 -0.557", "C#3": "-1.498 -0.864 -0.558", "C#4": "1.500 -0.865 -0.555", "C#5": "-1.515 2.643 1.968"}, "largest_force_left_eV/Å": 0.008}, "electrons_in_r²SCAN": {"net_spin_μB": 1, "moments_in_the_atoms'_spheres_μB": {"P#1": 0.27}, "least_gap_within_one_spin_at_the_k_point_eV": 1.41, "energies_of_other_net_spins_above_it_unrelaxed_eV": {"3 μB": 2.32}}, "top_of_the_host's_phonon_bands_in_r²SCAN": "956 cm⁻¹, from the force constants of a perfect cell of 160 sites. Those lack the long-range field of the longest longitudinal optical waves, which may lie higher, or in a gap. Without that field a gap among the optical bands can also close, and a mode in it then isn't listed.", "local_modes": [{"r²SCAN_wavenumber_cm⁻¹": 715, "degeneracy": 1, "lies": "in the gap between the host's phonon bands, from 627 to 740 cm⁻¹", "motion": "It's mostly a motion of other atoms, with under a tenth of its kinetic energy on P#1.", "shares_of_its_kinetic_energy": {"C#2": 0.19, "C#4": 0.16, "C#5": 0.13, "C#3": 0.06}, "moves_for_a_longest_of_1": {"P#1": "-0.03 -0.02 0.15", "C#2": "-0.10 0.27 -0.96", "C#3": "-0.30 -0.22 -0.43", "C#4": "0.24 -0.20 -0.87", "C#5": "0.65 -0.51 -0.18"}, "changes_of_bonds_with_those_moves": {"P#1–C#3": 0.49, "P#1–C#2": 0.62, "P#1–C#4": 0.62}, "by_method_cm⁻¹": {"r²SCAN": 715, "HSE06": 721, "PBEsol": 707, "RPBE": 711}, "methods'_range_as_%_of_their_mean": 2.0}], "light_atoms_in_r²SCAN": [{"atom": "P#1", "neighbours_Å": {"C#3": 1.817, "C#2": 1.817, "C#4": 1.818}, "principal_axes": [{"axis": "-0.63 -0.78 0.00", "force_constant_eV/Å²": 24.9, "own_wavenumber_cm⁻¹": 467, "quartiles_cm⁻¹": [270, 360, 540]}, {"axis": "-0.78 0.63 -0.01", "force_constant_eV/Å²": 24.5, "own_wavenumber_cm⁻¹": 464, "quartiles_cm⁻¹": [270, 360, 540]}, {"axis": "-0.01 0.00 1.00", "force_constant_eV/Å²": 14.0, "own_wavenumber_cm⁻¹": 351, "quartiles_cm⁻¹": [250, 300, 370]}]}], "bonds_by_method_Å": {"mean from P#1 to C#3, C#2 and C#4": {"r²SCAN": 1.818, "HSE06": 1.814, "PBEsol": 1.817, "RPBE": 1.822}}, "host_crystal": {"primitive_cell_Å": ["3.0779 0.0000 0.0000", "-1.5390 2.6655 0.0000", "0.0000 0.0000 10.0772"], "supercell_matrices": {"96 sites": [[4, 2, 0], [-2, 2, 0], [1, 2, 1]]}}, "run_times": ["r²SCAN relaxation, force constants and local modes, in VASP, in the small cell (95 atoms): 2,628 s on 16 vCPUs (Intel Xeon).", "HSE06 relaxation and displacements, in VASP, in the small cell (95 atoms): 1,361 s on 32 vCPUs (Intel Xeon).", "PBEsol relaxation and displacements, in VASP, in the small cell (95 atoms): 477 s on 16 vCPUs (AMD EPYC).", "RPBE relaxation and displacements, in VASP, in the small cell (95 atoms): 237 s on 16 vCPUs (AMD EPYC).", "r²SCAN single point at another spin, in VASP, in the small cell (95 atoms): 143 s on 16 vCPUs (AMD EPYC)."]}